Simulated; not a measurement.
{"material": "I-42d CuAlS₂(110) on Fm-3m PbS(110)", "family": "junctions of semiconductors and insulators", "design": {"substrate": "PbS", "film": "CuAlS2", "fit": 1}, "method": "One abrupt interface between two stoichiometric slabs in vacuum, at 0 K, with the film strained to the substrate. Indices are on the axes of each space group's standard setting. Each crystal was relaxed beforehand in r²SCAN+rVV10 in VASP. The learned potential PET-MAD ranked its faces and endings, and with D3 chose the arrangement, and but for magnetic metals and some other magnets set the film's thinning and inner displacements and each slab's far face, which DFT holds as they are. r²SCAN+rVV10 in our DFT code (PAW, 480 eV, dipole correction) relaxed up to 6 Å on each side of the interface, and the same atoms of each slab alone, for up to three pairs of endings. The values are those of the pair with the highest work of separation less the cost of its two cuts, which is the potential's less what the bare slabs gain in DFT. Band edges are those of the unstrained bulk crystals in HSE06, plus any spin–orbit shift, lined up by the atoms' potentials in each slab's middle, and followed to the interface along any field there. The spin–orbit shifts of PbS are HSE06's own, on that build. They're how far the whole zone's edges move, against the mean potential, when the coupling is turned on. The spin–orbit shifts of CuAlS₂ are from r²SCAN in VASP.", "check_against_measurements": {"summary": "The valence offsets were compared with published measurements on 103 pairs, whatever face was measured, and the conduction offsets on 40, many of them derived from measured gaps. They were 0.91 and 0.93 eV off (root mean square). Half of the valence offsets were within 0.38 eV, but 19 missed by over 1 eV, and the worst by 3.9 eV. Sorted afterwards, those with a face that is said to be made neutral by a partly filled plane, or with a warning of a field, did no better than predicting no change, and those with a gap of over 6 eV were about 1.2 eV off. The work and the dipole are unchecked. About a fifth of the library was added after this comparison: most of its magnets, ordered alloys and semimetals, every crystal of over 24 atoms, and those with Pr, Nd or a noble gas.", "properties": {"valence offset": {"bar": "missed, with a mean error in a change of 0.92 eV, against a bar of 0.35 and 1.76 for predicting no change", "least_change_taken_as_resolved": "0.95 eV"}, "conduction offset": {"bar": "missed, with a mean error in a change of 0.70 eV, against a bar of 0.35 and 1.42 for predicting no change", "least_change_taken_as_resolved": "0.95 eV"}}}, "known_limit": "Our DFT code often warns that a k-mesh, which is shifted off Γ, lacks the crystal's symmetry. For 107 bulk crystals with that warning, the HSE06 gaps were within 0.1 eV of VASP's. Its effect on the slabs is untested.", "warnings": ["Nothing tests how far the two crystals would react in time, or whether this interface could be grown. Other faces, endings or oxygen contents can give very different values."], "caution": "Some of these results are doubtful; see the notes after them.", "substrate": {"formula": "PbS", "space_group": "Fm-3m", "lattice_lengths_A": [5.944, 5.944, 5.944], "face": "(110)", "cells_in_the_ending": 1, "outer_planes_before_relaxing": "PbS, PbS at 2.1 Å", "on_the_relaxed_bare_face": "each element's outermost atom lies at a depth of 0.0 Å for Pb and 0.1 Å for S", "hse06_gap_eV": 0.3, "r2scan_rvv10_gap_without_spin_orbit_coupling_eV": 0.59, "spin_orbit_coupling_included": true, "bare_ionisation_energy_eV": 4.56, "bare_electron_affinity_eV": 4.26}, "film": {"formula": "CuAlS2", "space_group": "I-42d", "lattice_lengths_A": [5.277, 5.277, 10.446], "face": "(110)", "cells_in_the_ending": 1, "outer_planes_before_relaxing": "CuAlS₂, CuAlS₂ at 1.9 Å", "on_the_relaxed_bare_face": "each element's outermost atom lies at a depth of 0.0 Å for S, 0.9 Å for Al and 1.0 Å for Cu", "note": "The lattice lengths are the unstrained crystal's, and the bare levels the strained film's.", "hse06_gap_eV": 3.14, "r2scan_rvv10_gap_without_spin_orbit_coupling_eV": 2.24, "spin_orbit_coupling_included": true, "bare_ionisation_energy_eV": 6.37, "bare_electron_affinity_eV": 3.24}, "fit": "2 cells of CuAlS₂(110) on 3 of PbS(110), with [1-10] along [1-1-2], in 75.0 Å² and 146 atoms; the film is strained by −1.4% and −2.5% in the plane and +1.6% along its normal", "values": {"valence_offset_eV": -0.43, "conduction_offset_eV": 2.4, "work_of_separation_J_per_m2": 0.74, "shortest_distance_across_A": 2.26, "interface_dipole_eV": 1.38, "alignment": "straddling (type I), with the lower conduction edge in PbS and the higher valence edge in PbS"}, "standard_errors": {}, "definitions": {"valence_offset_eV": "The film's valence edge less the substrate's.", "conduction_offset_eV": "The film's conduction edge less the substrate's.", "work_of_separation_J_per_m2": "The energy to part the interface into two relaxed slabs, with the film still strained.", "shortest_distance_across_A": "The shortest distance between an atom of the substrate and one of the film.", "interface_dipole_eV": "How far joining raises the film's levels against the substrate's, from where a common vacuum level puts them."}, "search": ["the learned potential PET-MAD, with D3's dispersion, relaxed 32 placings, and has a work of separation of 0.73 J/m² for this one", "PbS ends, before relaxing and in one cell of its face, in PbS, PbS at 2.1 Å", "CuAlS₂ ends, before relaxing and in one cell of its face, in CuAlS₂, CuAlS₂ at 1.9 Å"], "other_endings": [], "bonding": "shortest distance across 2.26 Å (Al–S, the film's atom first); contacts within 1.17 times their covalent radii and 0.7 Å of both atoms' shortest: Al–S 2.7 per nm² at 2.26–2.27 Å, S–Pb 1.3 per nm² at 2.71 Å, Cu–Pb 1.3 per nm² at 3.12 Å", "structure": {"cell_A": [[4.203, 5.944, 0.0], [-8.407, 5.944, 0.0], [0.0, 0.0, 56.0]], "symbols": "Pb S Pb S Pb S Pb S Pb S Pb S Pb S Pb S Pb S Pb S Pb S Pb S Pb S Pb S Pb S Pb S Pb S Pb S Pb S Pb S Pb S Pb S Pb S Pb S Pb S Pb S Pb S Pb S Pb S Pb S Pb S Pb S Pb S S Cu Al S S Cu Al S S Cu Al S S Cu Al S S Cu Al S S Cu Al S S Cu Al S S Cu Al S S Cu Al S S Cu Al S S Cu Al S S Cu Al S S Cu Al S S Cu Al S S Cu Al S S Cu Al S S Cu Al S S Cu Al S S Cu Al S S Cu Al S", "substrate_atoms": 66, "positions_from_the_learned_potential_A": [[-4.2, 6.17, 7.54], [-4.21, 8.83, 7.62], [-2.1, 8.96, 9.46], [-2.1, 5.98, 9.39], [-4.2, 6.03, 11.76], [-4.2, 8.81, 11.79], [-2.1, 8.92, 13.79], [-2.1, 5.94, 13.79], [-4.2, 5.94, 15.89], [-4.2, 8.92, 15.89], [-2.1, 8.92, 17.99], [-2.1, 5.94, 17.99], [-4.2, 5.94, 20.09], [-4.2, 8.92, 20.09], [-2.1, 8.92, 22.19], [-2.1, 5.94, 22.19], [-4.23, 5.93, 24.29], [-4.37, 8.86, 24.32], [-2.02, 8.93, 26.4], [-2.14, 5.92, 26.7], [-4.12, 5.89, 28.78], [-3.57, 8.64, 28.75], [0.0, 0.22, 7.54], [-0.0, 2.88, 7.62], [2.1, 3.02, 9.46], [-6.3, 5.98, 9.39], [-0.0, 0.08, 11.76], [0.0, 2.87, 11.79], [2.1, 2.97, 13.79], [-6.3, 5.94, 13.79], [0.0, 0.0, 15.89], [-0.0, 2.97, 15.89], [-6.3, 8.92, 17.99], [-6.3, 5.94, 17.99], [0.0, 0.0, 20.09], [-0.0, 2.97, 20.09], [2.1, 2.97, 22.19], [-6.3, 5.94, 22.19], [-0.01, 0.02, 24.3], [0.18, 2.92, 24.33], [-6.27, 8.89, 26.36], [-6.23, 5.99, 26.6], [4.13, 5.87, 28.41], [-0.48, 2.64, 28.93], [0.0, 6.17, 7.54], [-0.0, 8.83, 7.62], [-2.1, 3.02, 9.46], [2.1, 5.98, 9.39], [-0.0, 6.03, 11.76], [0.0, 8.81, 11.79], [-2.1, 2.97, 13.79], [2.1, 5.94, 13.79], [-0.0, 5.94, 15.89], [-4.2, 2.97, 15.89], [-2.1, 2.97, 17.99], [2.1, 5.94, 17.99], [-0.0, 5.94, 20.09], [-4.2, 2.97, 20.09], [-2.1, 2.97, 22.19], [2.1, 5.94, 22.19], [0.04, 5.97, 24.26], [-4.16, 2.95, 24.2], [-2.07, 2.97, 26.51], [2.02, 5.93, 26.26], [0.01, 6.16, 28.47], [0.01, 8.86, 28.09], [-4.73, 5.48, 48.46], [3.35, 6.31, 47.48], [1.29, 3.58, 47.52], [-0.57, 2.53, 48.06], [0.51, 8.32, 46.19], [-5.55, 5.96, 46.39], [-1.6, 3.17, 46.18], [-1.5, 5.41, 46.09], [-0.55, 2.46, 44.29], [1.61, 3.17, 44.29], [3.72, 6.17, 44.28], [-4.71, 5.45, 44.28], [-1.57, 5.45, 42.41], [-1.53, 3.17, 42.38], [-5.75, 6.16, 42.39], [0.51, 8.39, 42.36], [-4.74, 5.42, 40.52], [3.72, 6.15, 40.49], [1.6, 3.18, 40.49], [-0.52, 2.47, 40.47], [0.53, 8.42, 38.62], [-5.74, 6.15, 38.59], [-1.55, 3.18, 38.59], [-1.59, 5.42, 38.57], [-0.54, 2.45, 36.72], [1.62, 3.17, 36.7], [3.71, 6.16, 36.7], [-4.72, 5.45, 36.67], [-1.56, 5.44, 34.83], [-1.54, 3.16, 34.79], [-5.74, 6.17, 34.81], [0.5, 8.4, 34.81], [-4.6, 5.42, 33.01], [3.78, 6.21, 32.91], [1.56, 3.18, 32.94], [-0.57, 2.53, 32.84], [0.54, 8.38, 31.11], [0.06, 6.25, 31.62], [-1.53, 3.18, 30.86], [-1.8, 5.41, 30.75], [1.57, 5.48, 48.46], [-2.96, 6.31, 47.48], [-5.01, 3.58, 47.52], [-2.67, 8.48, 48.06], [-5.79, 8.32, 46.19], [0.76, 5.96, 46.39], [-3.7, 9.11, 46.18], [-3.6, 11.36, 46.09], [-2.65, 8.4, 44.29], [-0.5, 9.11, 44.29], [-2.58, 6.17, 44.28], [1.59, 5.45, 44.28], [-3.67, 11.39, 42.41], [-3.64, 9.12, 42.38], [0.55, 6.16, 42.39], [-5.79, 8.39, 42.36], [1.56, 5.42, 40.52], [-2.59, 6.15, 40.49], [-0.5, 9.13, 40.49], [-2.62, 8.42, 40.47], [-5.77, 8.42, 38.62], [0.57, 6.15, 38.59], [-3.65, 9.13, 38.59], [-3.69, 11.37, 38.57], [-2.64, 8.39, 36.72], [-0.49, 9.12, 36.7], [-2.6, 6.16, 36.7], [1.58, 5.45, 36.67], [-3.66, 11.38, 34.83], [-3.6, 9.09, 34.74], [0.56, 6.17, 34.82], [-5.78, 8.4, 34.8], [1.61, 5.43, 32.98], [-2.4, 6.14, 32.83], [-0.5, 9.12, 32.92], [-2.63, 8.42, 32.78], [-5.9, 8.52, 31.03], [-5.92, 6.38, 31.54], [-3.76, 9.19, 30.93], [-3.64, 11.4, 31.02]], "relaxed_positions_A": [[-4.2, 6.17, 7.54], [-4.21, 8.83, 7.62], [-2.1, 8.96, 9.46], [-2.1, 5.98, 9.39], [-4.2, 6.03, 11.76], [-4.2, 8.81, 11.79], [-2.1, 8.92, 13.79], [-2.1, 5.94, 13.79], [-4.2, 5.94, 15.89], [-4.2, 8.92, 15.89], [-2.1, 8.92, 17.99], [-2.1, 5.94, 17.99], [-4.2, 5.94, 20.09], [-4.2, 8.92, 20.09], [-2.1, 8.92, 22.19], [-2.1, 5.94, 22.19], [-4.22, 5.93, 24.31], [-4.37, 8.87, 24.3], [-2.03, 8.94, 26.38], [-2.13, 5.91, 26.71], [-4.09, 5.88, 28.82], [-3.54, 8.62, 28.75], [0.0, 0.22, 7.54], [-0.0, 2.88, 7.62], [2.1, 3.02, 9.46], [-6.3, 5.98, 9.39], [-0.0, 0.08, 11.76], [0.0, 2.87, 11.79], [2.1, 2.97, 13.79], [-6.3, 5.94, 13.79], [0.0, 0.0, 15.89], [0.0, 2.97, 15.89], [-6.3, 8.92, 17.99], [-6.3, 5.94, 17.99], [0.0, 0.0, 20.09], [0.0, 2.97, 20.09], [2.1, 2.97, 22.19], [-6.3, 5.94, 22.19], [0.0, 0.02, 24.31], [0.18, 2.92, 24.31], [-6.26, 8.9, 26.35], [-6.22, 5.98, 26.54], [4.15, 5.87, 28.39], [-0.49, 2.62, 28.92], [0.0, 6.17, 7.54], [-0.0, 8.83, 7.62], [-2.1, 3.02, 9.46], [2.1, 5.98, 9.39], [-0.0, 6.03, 11.76], [0.0, 8.81, 11.79], [-2.1, 2.97, 13.79], [2.1, 5.94, 13.79], [0.0, 5.94, 15.89], [-4.2, 2.97, 15.89], [-2.1, 2.97, 17.99], [2.1, 5.94, 17.99], [0.0, 5.94, 20.09], [-4.2, 2.97, 20.09], [-2.1, 2.97, 22.19], [2.1, 5.94, 22.19], [0.03, 5.97, 24.27], [-4.18, 2.95, 24.18], [-2.04, 2.99, 26.51], [2.03, 5.91, 26.24], [0.03, 6.19, 28.48], [0.01, 8.88, 28.04], [-4.73, 5.5, 48.46], [3.35, 6.32, 47.49], [1.29, 3.6, 47.52], [-0.57, 2.55, 48.06], [0.51, 8.34, 46.19], [-5.55, 5.97, 46.4], [-1.6, 3.18, 46.19], [-1.5, 5.43, 46.1], [-0.55, 2.47, 44.3], [1.61, 3.18, 44.3], [3.73, 6.18, 44.28], [-4.71, 5.46, 44.28], [-1.57, 5.46, 42.42], [-1.53, 3.19, 42.39], [-5.75, 6.17, 42.39], [0.52, 8.41, 42.37], [-4.74, 5.43, 40.52], [3.72, 6.16, 40.5], [1.61, 3.2, 40.5], [-0.51, 2.49, 40.47], [0.54, 8.43, 38.63], [-5.73, 6.16, 38.6], [-1.55, 3.2, 38.6], [-1.58, 5.44, 38.58], [-0.53, 2.46, 36.73], [1.62, 3.19, 36.7], [3.71, 6.17, 36.7], [-4.72, 5.46, 36.68], [-1.56, 5.46, 34.82], [-1.55, 3.18, 34.8], [-5.74, 6.18, 34.82], [0.5, 8.41, 34.81], [-4.63, 5.43, 32.99], [3.76, 6.22, 32.92], [1.57, 3.18, 32.93], [-0.57, 2.55, 32.83], [0.54, 8.39, 31.09], [0.04, 6.25, 31.6], [-1.53, 3.17, 30.86], [-1.81, 5.41, 30.74], [1.58, 5.5, 48.46], [-2.96, 6.32, 47.49], [-5.01, 3.6, 47.52], [-2.67, 8.49, 48.06], [-5.79, 8.34, 46.19], [0.76, 5.97, 46.4], [-3.7, 9.13, 46.19], [-3.6, 11.37, 46.1], [-2.65, 8.42, 44.3], [-0.49, 9.13, 44.3], [-2.58, 6.18, 44.28], [1.6, 5.46, 44.28], [-3.67, 11.41, 42.42], [-3.63, 9.13, 42.39], [0.56, 6.17, 42.39], [-5.79, 8.41, 42.37], [1.57, 5.43, 40.52], [-2.58, 6.16, 40.5], [-0.49, 9.14, 40.5], [-2.62, 8.43, 40.47], [-5.77, 8.43, 38.63], [0.57, 6.16, 38.6], [-3.65, 9.14, 38.6], [-3.69, 11.38, 38.58], [-2.64, 8.41, 36.73], [-0.48, 9.13, 36.7], [-2.6, 6.17, 36.7], [1.59, 5.46, 36.68], [-3.66, 11.39, 34.83], [-3.61, 9.1, 34.75], [0.56, 6.18, 34.83], [-5.78, 8.41, 34.79], [1.6, 5.44, 32.97], [-2.44, 6.15, 32.81], [-0.5, 9.12, 32.91], [-2.64, 8.43, 32.77], [-5.91, 8.52, 31.01], [-5.96, 6.36, 31.49], [-3.77, 9.19, 30.93], [-3.69, 11.4, 31.01]], "largest_force_eV_per_A": 0.056}, "notes_on_the_results": {"warnings": ["Spin–orbit coupling may close or invert PbS's gap, so its edges may be out by a few tenths of an eV.", "The comparison with measurements had no search of the whole zone, and took every spin–orbit shift from r²SCAN, so it doesn't test how the edges of PbS are found here."]}, "run_times": ["structure search with the learned potential PET-MAD and D3 (146 atoms): 288 s on 16 vCPUs (AMD EPYC).", "r²SCAN+rVV10 potentials and edges of a bulk crystal in our DFT code, 2 runs (2 to 8 atoms): 5 to 6 s each on 16 vCPUs (AMD EPYC).", "HSE06 band edges of a bulk crystal in our DFT code, 2 runs (2 to 8 atoms): 8 to 15 s each on 16 vCPUs (AMD EPYC).", "r²SCAN+rVV10 relaxation of a slab in our DFT code, 3 runs (66 to 146 atoms): 47 to 240 s each on 16 vCPUs (AMD EPYC).", "r²SCAN+rVV10 single point of a slab in our DFT code, 3 runs (66 to 146 atoms): 33 to 124 s each on 16 vCPUs (AMD EPYC).", "HSE06 band edges of PbS, at listed points and over the zone, in our DFT code (2 atoms): 9 s on 16 vCPUs (AMD EPYC).", "HSE06 band edges of PbS over the zone, without and with spin–orbit coupling, each started from r²SCAN, in our DFT code (2 atoms): 54 s on 16 vCPUs (Intel Xeon).", "HSE06 band edges of CuAlS₂, at listed points and over the zone, in our DFT code (8 atoms): 19 s on 16 vCPUs (AMD EPYC)."]}